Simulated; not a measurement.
{"material": "Pnma GeS(100) on F-43m InAs(110)", "family": "junctions of semiconductors and insulators", "design": {"substrate": "InAs", "film": "GeS", "fit": 1}, "method": "One abrupt interface between two stoichiometric slabs in vacuum, at 0 K, with the film strained to the substrate. Indices are on the axes of each space group's standard setting. Each crystal was relaxed beforehand in r²SCAN+rVV10 in VASP. The learned potential PET-MAD ranked its faces and endings, and with D3 chose the arrangement, and but for magnetic metals and some other magnets set the film's thinning and inner displacements and each slab's far face, which DFT holds as they are. r²SCAN+rVV10 in our DFT code (PAW, 480 eV, dipole correction) relaxed up to 6 Å on each side of the interface, and the same atoms of each slab alone, for up to three pairs of endings. The values are those of the pair with the highest work of separation less the cost of its two cuts, which is the potential's less what the bare slabs gain in DFT. Band edges are those of the unstrained bulk crystals in HSE06, plus any spin–orbit shift from r²SCAN in VASP, lined up by the atoms' potentials in each slab's middle, and followed to the interface along any field there.", "check_against_measurements": {"summary": "The valence offsets were compared with published measurements on 103 pairs, whatever face was measured, and the conduction offsets on 40, many of them derived from measured gaps. They were 0.91 and 0.93 eV off (root mean square). Half of the valence offsets were within 0.38 eV, but 19 missed by over 1 eV, and the worst by 3.9 eV. Sorted afterwards, those with a face that is said to be made neutral by a partly filled plane, or with a warning of a field, did no better than predicting no change, and those with a gap of over 6 eV were about 1.2 eV off. The work and the dipole are unchecked. About a fifth of the library was added after this comparison: most of its magnets, ordered alloys and semimetals, every crystal of over 24 atoms, and those with Pr, Nd or a noble gas.", "properties": {"valence offset": {"bar": "missed, with a mean error in a change of 0.92 eV, against a bar of 0.35 and 1.76 for predicting no change", "least_change_taken_as_resolved": "0.95 eV"}, "conduction offset": {"bar": "missed, with a mean error in a change of 0.70 eV, against a bar of 0.35 and 1.42 for predicting no change", "least_change_taken_as_resolved": "0.95 eV"}}}, "known_limit": "Our DFT code often warns that a k-mesh, which is shifted off Γ, lacks the crystal's symmetry. For 107 bulk crystals with that warning, the HSE06 gaps were within 0.1 eV of VASP's. Its effect on the slabs is untested.", "warnings": ["Nothing tests how far the two crystals would react in time, or whether this interface could be grown. Other faces, endings or oxygen contents can give very different values."], "caution": "Some of these results are doubtful; see the notes after them.", "substrate": {"formula": "InAs", "space_group": "F-43m", "lattice_lengths_A": [6.088, 6.088, 6.088], "face": "(110)", "cells_in_the_ending": 1, "outer_planes_before_relaxing": "InAs, InAs at 2.2 Å", "on_the_relaxed_bare_face": "each element's outermost atom lies at a depth of 0.0 Å for As and 0.7 Å for In", "hse06_gap_eV": 0.29, "r2scan_rvv10_gap_without_spin_orbit_coupling_eV": 0.12, "spin_orbit_coupling_included": true, "bare_ionisation_energy_eV": 5.13, "bare_electron_affinity_eV": 4.84}, "film": {"formula": "GeS", "space_group": "Pnma", "lattice_lengths_A": [10.519, 3.602, 4.409], "face": "(100)", "cells_in_the_ending": 1, "outer_planes_before_relaxing": "GeS, GeS at 2.5 Å", "on_the_relaxed_bare_face": "each element's outermost atom lies at a depth of 0.0 Å for Ge and 0.3 Å for S", "note": "The lattice lengths are the unstrained crystal's, and the bare levels the strained film's.", "hse06_gap_eV": 1.69, "r2scan_rvv10_gap_without_spin_orbit_coupling_eV": 1.3, "spin_orbit_coupling_included": true, "bare_ionisation_energy_eV": 5.13, "bare_electron_affinity_eV": 3.44}, "fit": "5 cells of GeS(100) on 3 of InAs(110), with [001] along [1-10], in 78.6 Å² and 166 atoms; the film is strained by +1.4% and −2.4% in the plane and +0.3% along its normal", "values": {"valence_offset_eV": 0.04, "conduction_offset_eV": 1.44, "work_of_separation_J_per_m2": 0.33, "shortest_distance_across_A": 3.12, "interface_dipole_eV": 0.04, "alignment": "between types I and II, as the two valence edges are nearly level"}, "standard_errors": {"valence_offset_eV": 0.2, "conduction_offset_eV": 0.2, "interface_dipole_eV": 0.2}, "definitions": {"valence_offset_eV": "The film's valence edge less the substrate's.", "conduction_offset_eV": "The film's conduction edge less the substrate's.", "work_of_separation_J_per_m2": "The energy to part the interface into two relaxed slabs, with the film still strained.", "shortest_distance_across_A": "The shortest distance between an atom of the substrate and one of the film.", "interface_dipole_eV": "How far joining raises the film's levels against the substrate's, from where a common vacuum level puts them.", "standard_errors": "Rough allowances for tied endings, a field in a slab, charge in r²SCAN's bands or a semimetal's gap on the k-mesh. They aren't statistical, and leave out the method's own error."}, "search": ["the learned potential PET-MAD, with D3's dispersion, relaxed 32 placings, and has a work of separation of 0.30 J/m² for this one", "InAs ends, before relaxing and in one cell of its face, in InAs, InAs at 2.2 Å", "GeS ends, before relaxing and in one cell of its face, in GeS, GeS at 2.5 Å"], "other_endings": [], "bonding": "shortest distance across 3.12 Å (Ge–As, the film's atom first); contacts within 1.17 times their covalent radii and 0.7 Å of both atoms' shortest: none", "structure": {"cell_A": [[4.305, 0.0, 0.0], [0.0, 18.263, 0.0], [0.0, 0.0, 64.0]], "symbols": "In As In As In As In As In As In As In As In As In As In As In As In As In As In As In As In As In As In As In As In As In As In As In As In As In As In As In As In As In As In As In As In As In As Ge S S Ge Ge S S Ge Ge S S Ge Ge S S Ge Ge S S Ge Ge S S Ge Ge S S Ge Ge S S Ge Ge S S Ge Ge S S Ge Ge S S Ge Ge S S Ge Ge S S Ge Ge S S Ge Ge S S Ge Ge S S Ge Ge S S Ge Ge S S Ge Ge S S Ge Ge S S Ge Ge S S Ge Ge S S Ge Ge S S Ge Ge S S Ge Ge S S Ge", "substrate_atoms": 66, "positions_from_the_learned_potential_A": [[0.0, 0.43, 8.31], [2.16, 1.72, 7.58], [2.16, 3.03, 9.89], [0.01, 4.55, 10.02], [0.0, 0.02, 12.17], [2.16, 1.55, 12.11], [2.15, 3.04, 14.28], [0.0, 4.57, 14.28], [4.3, 6.09, 16.44], [2.15, 1.52, 16.44], [2.15, 3.04, 18.59], [4.3, 4.57, 18.59], [0.0, 0.0, 20.74], [2.15, 1.52, 20.74], [2.15, 3.04, 22.89], [0.0, 4.57, 22.89], [4.3, 0.04, 24.99], [2.15, 1.56, 25.07], [2.14, 3.04, 27.28], [4.3, 4.57, 27.21], [4.29, 0.33, 28.83], [2.14, 1.61, 29.53], [0.0, 6.52, 8.31], [2.16, 7.81, 7.58], [2.16, 9.12, 9.89], [0.01, 10.64, 10.02], [0.0, 6.11, 12.17], [2.16, 7.64, 12.11], [2.15, 9.13, 14.28], [0.0, 10.65, 14.28], [4.3, 12.18, 16.44], [2.15, 7.61, 16.44], [2.15, 9.13, 18.59], [4.3, 10.65, 18.59], [0.0, 6.09, 20.74], [2.15, 7.61, 20.74], [2.15, 9.13, 22.89], [0.0, 10.65, 22.89], [4.3, 6.11, 25.02], [2.15, 7.64, 25.08], [2.14, 9.12, 27.28], [4.29, 10.66, 27.23], [0.05, 6.45, 29.01], [2.2, 7.81, 29.59], [0.0, 12.61, 8.31], [2.16, 13.9, 7.58], [2.16, 15.21, 9.89], [0.01, 16.73, 10.02], [0.0, 12.2, 12.17], [2.16, 13.73, 12.11], [2.15, 15.22, 14.28], [0.0, 16.74, 14.28], [4.3, 18.26, 16.44], [2.15, 13.7, 16.44], [2.15, 15.22, 18.59], [4.3, 16.74, 18.59], [0.0, 12.18, 20.74], [2.15, 13.7, 20.74], [2.15, 15.22, 22.89], [0.0, 16.74, 22.89], [4.3, 12.16, 25.03], [2.15, 13.68, 25.03], [2.13, 15.17, 27.19], [4.28, 16.68, 27.09], [4.28, 12.62, 28.95], [2.13, 13.97, 29.54], [3.15, 10.53, 56.42], [0.44, 8.71, 56.13], [2.61, 10.53, 54.08], [1.01, 8.71, 53.79], [0.04, 10.52, 51.05], [2.76, 8.7, 50.76], [0.61, 10.52, 48.68], [2.2, 8.69, 48.39], [3.25, 10.57, 45.77], [0.53, 8.74, 45.48], [2.69, 10.57, 43.4], [1.1, 8.74, 43.11], [0.04, 10.52, 40.5], [2.76, 8.7, 40.21], [0.61, 10.52, 38.13], [2.2, 8.69, 37.84], [3.18, 10.51, 35.08], [0.47, 8.7, 34.85], [2.64, 10.52, 32.7], [1.05, 8.68, 32.39], [3.15, 14.19, 56.42], [0.44, 12.36, 56.13], [2.61, 14.19, 54.08], [1.01, 12.36, 53.79], [0.04, 14.18, 51.05], [2.76, 12.35, 50.76], [0.61, 14.18, 48.68], [2.2, 12.35, 48.39], [3.25, 14.22, 45.77], [0.53, 12.39, 45.48], [2.69, 14.22, 43.4], [1.1, 12.4, 43.11], [0.04, 14.18, 40.5], [2.76, 12.35, 40.21], [0.61, 14.18, 38.13], [2.2, 12.35, 37.84], [3.19, 14.18, 35.15], [0.47, 12.33, 34.82], [2.64, 14.17, 32.82], [1.05, 12.35, 32.48], [3.15, 17.84, 56.42], [0.44, 16.01, 56.13], [2.61, 17.84, 54.08], [1.01, 16.02, 53.79], [0.04, 17.83, 51.05], [2.76, 16.01, 50.76], [0.61, 17.83, 48.68], [2.2, 16.0, 48.39], [3.25, 17.87, 45.77], [0.53, 16.04, 45.48], [2.69, 17.87, 43.4], [1.1, 16.05, 43.11], [0.04, 17.83, 40.5], [2.76, 16.01, 40.21], [0.61, 17.83, 38.13], [2.2, 16.0, 37.84], [3.18, 17.84, 35.08], [0.47, 16.01, 34.81], [2.64, 17.83, 32.71], [1.05, 15.98, 32.44], [3.15, 3.23, 56.42], [0.44, 1.4, 56.13], [2.61, 3.23, 54.08], [1.01, 1.41, 53.79], [0.04, 3.22, 51.05], [2.76, 1.4, 50.76], [0.61, 3.22, 48.68], [2.2, 1.39, 48.39], [3.25, 3.26, 45.77], [0.53, 1.43, 45.48], [2.69, 3.26, 43.4], [1.1, 1.44, 43.11], [0.04, 3.22, 40.5], [2.76, 1.4, 40.21], [0.61, 3.22, 38.13], [2.2, 1.39, 37.84], [3.18, 3.22, 35.11], [0.47, 1.4, 34.86], [2.63, 3.23, 32.76], [1.03, 1.41, 32.43], [3.15, 6.88, 56.42], [0.44, 5.06, 56.13], [2.61, 6.88, 54.08], [1.01, 5.06, 53.79], [0.04, 6.87, 51.05], [2.76, 5.05, 50.76], [0.61, 6.87, 48.68], [2.2, 5.04, 48.39], [3.25, 6.91, 45.77], [0.53, 5.08, 45.48], [2.69, 6.91, 43.4], [1.1, 5.09, 43.11], [0.04, 6.87, 40.5], [2.76, 5.05, 40.21], [0.61, 6.87, 38.13], [2.2, 5.04, 37.84], [3.19, 6.89, 35.14], [0.47, 5.05, 34.78], [2.65, 6.87, 32.8], [1.07, 5.06, 32.46]], "relaxed_positions_A": [[0.0, 0.43, 8.31], [2.16, 1.72, 7.58], [2.16, 3.03, 9.89], [0.01, 4.55, 10.02], [0.0, 0.02, 12.17], [2.16, 1.55, 12.11], [2.15, 3.04, 14.28], [0.0, 4.57, 14.28], [4.3, 6.09, 16.44], [2.15, 1.52, 16.44], [2.15, 3.04, 18.59], [4.3, 4.57, 18.59], [0.0, 0.0, 20.74], [2.15, 1.52, 20.74], [2.15, 3.04, 22.89], [0.0, 4.57, 22.89], [4.32, 0.03, 25.01], [2.16, 1.56, 25.07], [2.18, 3.03, 27.29], [4.33, 4.57, 27.22], [4.32, 0.34, 28.87], [2.17, 1.64, 29.55], [0.0, 6.52, 8.31], [2.16, 7.81, 7.58], [2.16, 9.12, 9.89], [0.01, 10.64, 10.02], [0.0, 6.11, 12.17], [2.16, 7.64, 12.11], [2.15, 9.13, 14.28], [0.0, 10.65, 14.28], [4.3, 12.18, 16.44], [2.15, 7.61, 16.44], [2.15, 9.13, 18.59], [4.3, 10.65, 18.59], [0.0, 6.09, 20.74], [2.15, 7.61, 20.74], [2.15, 9.13, 22.89], [0.0, 10.65, 22.89], [4.31, 6.1, 25.04], [2.16, 7.64, 25.08], [2.18, 9.12, 27.3], [4.33, 10.66, 27.26], [0.08, 6.45, 29.04], [2.23, 7.81, 29.61], [0.0, 12.61, 8.31], [2.16, 13.9, 7.58], [2.16, 15.21, 9.89], [0.01, 16.73, 10.02], [0.0, 12.2, 12.17], [2.16, 13.73, 12.11], [2.15, 15.22, 14.28], [0.0, 16.74, 14.28], [4.3, 18.26, 16.44], [2.15, 13.7, 16.44], [2.15, 15.22, 18.59], [4.3, 16.74, 18.59], [0.0, 12.18, 20.74], [2.15, 13.7, 20.74], [2.15, 15.22, 22.89], [0.0, 16.74, 22.89], [4.31, 12.15, 25.06], [2.16, 13.68, 25.03], [2.18, 15.18, 27.2], [4.33, 16.7, 27.11], [4.36, 12.63, 29.01], [2.2, 14.0, 29.56], [3.07, 10.53, 56.31], [0.36, 8.71, 56.02], [2.53, 10.53, 53.97], [0.93, 8.71, 53.68], [-0.03, 10.52, 50.94], [2.68, 8.7, 50.66], [0.53, 10.52, 48.57], [2.12, 8.69, 48.29], [3.17, 10.57, 45.66], [0.46, 8.74, 45.37], [2.61, 10.57, 43.29], [1.02, 8.74, 43.01], [-0.03, 10.52, 40.39], [2.68, 8.7, 40.1], [0.53, 10.52, 38.02], [2.12, 8.69, 37.73], [3.15, 10.5, 35.06], [0.44, 8.7, 34.81], [2.59, 10.52, 32.67], [1.01, 8.68, 32.4], [3.07, 14.19, 56.31], [0.36, 12.36, 56.02], [2.53, 14.19, 53.97], [0.93, 12.36, 53.68], [-0.03, 14.17, 50.94], [2.68, 12.35, 50.66], [0.53, 14.18, 48.57], [2.12, 12.35, 48.29], [3.17, 14.22, 45.66], [0.46, 12.39, 45.37], [2.61, 14.22, 43.29], [1.02, 12.4, 43.01], [-0.03, 14.17, 40.39], [2.68, 12.35, 40.1], [0.53, 14.18, 38.02], [2.12, 12.35, 37.73], [3.16, 14.18, 35.13], [0.43, 12.34, 34.78], [2.59, 14.16, 32.79], [1.01, 12.35, 32.45], [3.07, 17.84, 56.31], [0.36, 16.01, 56.02], [2.53, 17.84, 53.97], [0.93, 16.02, 53.68], [-0.03, 17.83, 50.94], [2.68, 16.01, 50.66], [0.53, 17.83, 48.57], [2.12, 16.0, 48.29], [3.17, 17.87, 45.66], [0.46, 16.04, 45.37], [2.61, 17.87, 43.29], [1.02, 16.05, 43.01], [-0.03, 17.83, 40.39], [2.68, 16.01, 40.1], [0.53, 17.83, 38.02], [2.12, 16.0, 37.73], [3.16, 17.84, 35.06], [0.44, 16.0, 34.76], [2.6, 17.84, 32.69], [1.02, 15.99, 32.41], [3.07, 3.23, 56.31], [0.36, 1.4, 56.02], [2.53, 3.23, 53.97], [0.93, 1.41, 53.68], [-0.03, 3.22, 50.94], [2.68, 1.4, 50.66], [0.53, 3.22, 48.57], [2.12, 1.39, 48.29], [3.17, 3.26, 45.66], [0.46, 1.43, 45.37], [2.61, 3.26, 43.29], [1.02, 1.44, 43.01], [-0.03, 3.22, 40.39], [2.68, 1.4, 40.1], [0.53, 3.22, 38.02], [2.12, 1.39, 37.73], [3.16, 3.22, 35.1], [0.44, 1.4, 34.83], [2.6, 3.23, 32.74], [1.0, 1.41, 32.44], [3.07, 6.88, 56.31], [0.36, 5.06, 56.02], [2.53, 6.88, 53.97], [0.93, 5.06, 53.68], [-0.03, 6.87, 50.94], [2.68, 5.05, 50.66], [0.53, 6.87, 48.57], [2.12, 5.04, 48.29], [3.17, 6.91, 45.66], [0.46, 5.08, 45.37], [2.61, 6.91, 43.29], [1.02, 5.09, 43.01], [-0.03, 6.87, 40.39], [2.68, 5.05, 40.1], [0.53, 6.87, 38.02], [2.12, 5.04, 37.73], [3.17, 6.88, 35.13], [0.44, 5.05, 34.75], [2.6, 6.87, 32.78], [1.05, 5.06, 32.42]], "largest_force_eV_per_A": 0.018}, "notes_on_the_results": {"warnings": ["r²SCAN all but closes InAs's gap, so its edges are less sure.", "In r²SCAN's narrower gaps the two crystals' bands overlap, so charge that passes between them may make the offsets too small."]}, "run_times": ["structure search with the learned potential PET-MAD and D3 (166 atoms): 249 s on 16 vCPUs (AMD EPYC).", "r²SCAN+rVV10 potentials and edges of a bulk crystal in our DFT code, 2 runs (2 to 8 atoms): 4 to 6 s each on 16 vCPUs (AMD EPYC, Intel Xeon).", "HSE06 band edges of a bulk crystal in our DFT code, 2 runs (2 to 8 atoms): 6 s each on 16 vCPUs (AMD EPYC).", "r²SCAN+rVV10 relaxation of a slab in our DFT code, 3 runs (66 to 166 atoms): 101 to 664 s each on 16 vCPUs (AMD EPYC).", "r²SCAN+rVV10 single point of a slab in our DFT code (166 atoms): 269 s on 60 vCPUs (Intel Xeon).", "r²SCAN+rVV10 single point of a slab in our DFT code, 2 runs (66 to 100 atoms): 85 to 94 s each on 16 vCPUs (AMD EPYC)."]}